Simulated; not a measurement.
{"series": "Co clusters on Ti(0001)", "what_changes": "the number of atoms", "about": "These values are gathered from the members' own records, and the series may have further members that aren't given here. A pair of members is compared in the methods that have both. The methods disagree on it if two put it in opposite orders, each by more than any stated margin, and it's otherwise too close to tell if one is within that margin. Signs are counted likewise. A percentage is null where the mean size is within the margin. Agreement between methods doesn't show that they're right.", "quantities": [{"quantity": "binding of the last atom, against a lone adatom, in eV", "methods_and_checks": ["Slab DFT in our DFT code, on the lowest flat and heaped clusters that a search with learned potentials and DFT found. Each semilocal method relaxed those, and any hybrid's or VASP's values are single points. A positive binding is a gain. One that breaks or much stretches a bond of the slab counts as reacted, and is used only where no other was found, or where most clusters react. A cluster is heaped if an atom sits on top of others, or stands over 1.2 Å above one and clearly further from the slab, so an upright one counts. Any other is called flat, and can be tilted, puckered or even three-dimensional. Either may be a saddle. This method missed our own marks against measurements. In r²SCAN+rVV10, dimers' binding on metals had a median error of 47% (0.09 eV; always guessing the measured median gives 34%), too strong in 6 of 14, with the right sign in 10 of 11 changes over 0.1 eV. Lone atoms' binding, nearly all on metals, had a median error of 26% (0.53 eV; always guessing the measured median gives 15%), too strong in 21 of 26, with the right sign in 48 of 62 changes over 0.1 eV. Whether the flat cluster of six is the lower gave the observed wetting in 50 of 59 pairs, and wrongly said 'wets' in 9 and 'does not wet' in 0, while guessing that metals alone are wetted gets 50. No nitride, silica or passivated face was among these. The search can miss a form's lowest cluster, and the slab, its mesh or a sheet's cell can be too small. A search of twice the effort from another seed, on 25 random pairs whose surface mostly stays intact, ended over 0.1 eV lower for 8 of 129 structures and as much higher for 1 (by at most 1.2 eV, or 11% of that one's binding against free atoms). It found 6 forms that the first hadn't, and missed 3. With a denser mesh (and a metal one layer thicker) or a wider sheet, the binding per atom of 12 clusters of four against free atoms moved by at most 0.09 eV (2%). Heaped less flat moved by at most 0.11 eV (10% of its mean size), but for one case whose new search missed the lowest heap, by 2.0 eV."], "members": [{"member": "2 atoms", "note": "Its own record lists doubts.", "PBEsol": -0.03, "r²SCAN+rVV10": 0.46, "RPBE": 0.02}, {"member": "3 atoms", "note": "Its own record lists doubts.", "PBEsol": 0.13, "r²SCAN+rVV10": 0.38, "RPBE": 0.11}, {"member": "4 atoms", "note": "Its own record lists doubts.", "PBEsol": 0.11, "r²SCAN+rVV10": 0.43, "RPBE": 0.14}, {"member": "5 atoms", "note": "Its own record lists doubts.", "PBEsol": 0.08, "r²SCAN+rVV10": 0.32, "RPBE": 0.1}, {"member": "6 atoms", "note": "Its own record lists doubts.", "PBEsol": 0.11, "r²SCAN+rVV10": 0.66, "RPBE": 0.08}], "agreement": {"margin": 0.05, "r²SCAN+rVV10 against PBEsol": {"on_each_member's_sign": {"agree": 4, "disagree": 0, "too_close_to_tell": 1}, "on_each_pair's_order": {"agree": 1, "disagree": 2, "too_close_to_tell": 7}, "mean_difference": 0.37, "mean_absolute_difference_as_percent_of_the_mean_size": 402.2, "mean_absolute_difference_in_changes_between_members_as_percent_of_their_mean_size": 245.7}, "RPBE against PBEsol": {"on_each_member's_sign": {"agree": 4, "disagree": 0, "too_close_to_tell": 1}, "on_each_pair's_order": {"agree": 4, "disagree": 0, "too_close_to_tell": 6}, "mean_difference": 0.01, "mean_absolute_difference_as_percent_of_the_mean_size": 32.6, "mean_absolute_difference_in_changes_between_members_as_percent_of_their_mean_size": 60.0}}}, {"quantity": "energy per atom over the bulk metal, in eV", "methods_and_checks": ["Slab DFT in our DFT code, on the lowest flat and heaped clusters that a search with learned potentials and DFT found. Each semilocal method relaxed those, and any hybrid's or VASP's values are single points. A positive binding is a gain. One that breaks or much stretches a bond of the slab counts as reacted, and is used only where no other was found, or where most clusters react. A cluster is heaped if an atom sits on top of others, or stands over 1.2 Å above one and clearly further from the slab, so an upright one counts. Any other is called flat, and can be tilted, puckered or even three-dimensional. Either may be a saddle. This method missed our own marks against measurements. In r²SCAN+rVV10, dimers' binding on metals had a median error of 47% (0.09 eV; always guessing the measured median gives 34%), too strong in 6 of 14, with the right sign in 10 of 11 changes over 0.1 eV. Lone atoms' binding, nearly all on metals, had a median error of 26% (0.53 eV; always guessing the measured median gives 15%), too strong in 21 of 26, with the right sign in 48 of 62 changes over 0.1 eV. Whether the flat cluster of six is the lower gave the observed wetting in 50 of 59 pairs, and wrongly said 'wets' in 9 and 'does not wet' in 0, while guessing that metals alone are wetted gets 50. No nitride, silica or passivated face was among these. The search can miss a form's lowest cluster, and the slab, its mesh or a sheet's cell can be too small. A search of twice the effort from another seed, on 25 random pairs whose surface mostly stays intact, ended over 0.1 eV lower for 8 of 129 structures and as much higher for 1 (by at most 1.2 eV, or 11% of that one's binding against free atoms). It found 6 forms that the first hadn't, and missed 3. With a denser mesh (and a metal one layer thicker) or a wider sheet, the binding per atom of 12 clusters of four against free atoms moved by at most 0.09 eV (2%). Heaped less flat moved by at most 0.11 eV (10% of its mean size), but for one case whose new search missed the lowest heap, by 2.0 eV."], "members": [{"member": "2 atoms", "note": "Its own record lists doubts.", "PBEsol": 0.06, "r²SCAN+rVV10": 0.51, "RPBE": 0.02}, {"member": "3 atoms", "note": "Its own record lists doubts.", "PBEsol": 0.01, "r²SCAN+rVV10": 0.46, "RPBE": -0.02}, {"member": "4 atoms", "note": "Its own record lists doubts.", "PBEsol": -0.01, "r²SCAN+rVV10": 0.42, "RPBE": -0.04}, {"member": "5 atoms", "note": "Its own record lists doubts.", "PBEsol": -0.01, "r²SCAN+rVV10": 0.42, "RPBE": -0.05}, {"member": "6 atoms", "note": "Its own record lists doubts.", "PBEsol": -0.02, "r²SCAN+rVV10": 0.37, "RPBE": -0.05}], "agreement": {"margin": 0.04, "r²SCAN+rVV10 against PBEsol": {"on_each_member's_sign": {"agree": 1, "disagree": 0, "too_close_to_tell": 4}, "on_each_pair's_order": {"agree": 4, "disagree": 0, "too_close_to_tell": 6}, "mean_difference": 0.43, "mean_absolute_difference_as_percent_of_the_mean_size": null, "mean_absolute_difference_in_changes_between_members_as_percent_of_their_mean_size": null}, "RPBE against PBEsol": {"on_each_member's_sign": {"agree": 0, "disagree": 0, "too_close_to_tell": 5}, "on_each_pair's_order": {"agree": 3, "disagree": 0, "too_close_to_tell": 7}, "mean_difference": -0.034, "mean_absolute_difference_as_percent_of_the_mean_size": null, "mean_absolute_difference_in_changes_between_members_as_percent_of_their_mean_size": null}}}, {"quantity": "heaped less flat, for the whole cluster (positive if flat is lower), in eV", "methods_and_checks": ["Slab DFT in our DFT code, on the lowest flat and heaped clusters that a search with learned potentials and DFT found. Each semilocal method relaxed those, and any hybrid's or VASP's values are single points. A positive binding is a gain. One that breaks or much stretches a bond of the slab counts as reacted, and is used only where no other was found, or where most clusters react. A cluster is heaped if an atom sits on top of others, or stands over 1.2 Å above one and clearly further from the slab, so an upright one counts. Any other is called flat, and can be tilted, puckered or even three-dimensional. Either may be a saddle. This method missed our own marks against measurements. In r²SCAN+rVV10, dimers' binding on metals had a median error of 47% (0.09 eV; always guessing the measured median gives 34%), too strong in 6 of 14, with the right sign in 10 of 11 changes over 0.1 eV. Lone atoms' binding, nearly all on metals, had a median error of 26% (0.53 eV; always guessing the measured median gives 15%), too strong in 21 of 26, with the right sign in 48 of 62 changes over 0.1 eV. Whether the flat cluster of six is the lower gave the observed wetting in 50 of 59 pairs, and wrongly said 'wets' in 9 and 'does not wet' in 0, while guessing that metals alone are wetted gets 50. No nitride, silica or passivated face was among these. The search can miss a form's lowest cluster, and the slab, its mesh or a sheet's cell can be too small. A search of twice the effort from another seed, on 25 random pairs whose surface mostly stays intact, ended over 0.1 eV lower for 8 of 129 structures and as much higher for 1 (by at most 1.2 eV, or 11% of that one's binding against free atoms). It found 6 forms that the first hadn't, and missed 3. With a denser mesh (and a metal one layer thicker) or a wider sheet, the binding per atom of 12 clusters of four against free atoms moved by at most 0.09 eV (2%). Heaped less flat moved by at most 0.11 eV (10% of its mean size), but for one case whose new search missed the lowest heap, by 2.0 eV."], "members": [{"member": "4 atoms", "note": "Its own record lists doubts.", "PBEsol": 2.67, "r²SCAN+rVV10": 1.58, "RPBE": 2.22}, {"member": "5 atoms", "note": "Its own record lists doubts.", "PBEsol": 2.46, "r²SCAN+rVV10": 1.35, "RPBE": 2.1}, {"member": "6 atoms", "note": "Its own record lists doubts.", "PBEsol": 1.52, "r²SCAN+rVV10": 0.59, "RPBE": 1.2}], "agreement": {"margin": 0.05, "r²SCAN+rVV10 against PBEsol": {"on_each_member's_sign": {"agree": 3, "disagree": 0}, "on_each_pair's_order": {"agree": 3, "disagree": 0}, "mean_difference": -1.04, "mean_absolute_difference_as_percent_of_the_mean_size": 47.1, "mean_absolute_difference_in_changes_between_members_as_percent_of_their_mean_size": 15.7}, "RPBE against PBEsol": {"on_each_member's_sign": {"agree": 3, "disagree": 0}, "on_each_pair's_order": {"agree": 3, "disagree": 0}, "mean_difference": -0.377, "mean_absolute_difference_as_percent_of_the_mean_size": 17.0, "mean_absolute_difference_in_changes_between_members_as_percent_of_their_mean_size": 11.3}}}]}